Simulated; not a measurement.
{"series": "Adsorption of C4F8 on layered materials", "what_changes": "the material", "about": "These values are gathered from the members' own records, and the series may have further members that aren't given here. A pair of members is compared in the methods that have both. The methods disagree on it if two put it in opposite orders, each by more than any stated margin, and it's otherwise too close to tell if one is within that margin. Signs are counted likewise. A percentage is null where the mean size is within the margin. Agreement between methods doesn't show that they're right.", "quantities": [{"quantity": "adsorption energy, in eV", "methods_and_checks": ["Plane-wave PAW DFT, with one adsorbate in a periodic slab's cell. A learned potential proposed the poses, r²SCAN+rVV10 relaxed the best, and the other functionals took its lowest structure, which they relaxed again on metals and left as it was elsewhere, so another form may be lower in them. Each value is for the lowest structure found in which the adsorbate stays whole, counted from the clean slab and the free adsorbate, and is negative for binding. A member that reacted in every start, or in effect in its lowest structure, is missing. Reactions weren't searched for and no barrier was calculated, so a member with no remark on a lower product may be only metastable too. Members can also differ in their cell, as each one's coverage shows, and unlike surfaces in their slab's thickness and in how fully they're ended."], "members": [{"member": "a free sheet of graphene", "note": "0.8 per nm²; no bond to the surface; its class is unchecked against measurements", "r²SCAN+rVV10": -0.35, "rev-vdW-DF2": -0.28, "RPBE-D3": -0.21}, {"member": "a free monolayer of h-BN", "note": "0.7 per nm²; no bond to the surface; its class is unchecked against measurements", "r²SCAN+rVV10": -0.33, "rev-vdW-DF2": -0.27, "RPBE-D3": -0.19, "HSE06-D3": -0.24, "ωB97M-V": -0.35}, {"member": "a free monolayer of MoS₂", "note": "0.7 per nm²; no bond to the surface; its class is unchecked against measurements", "r²SCAN+rVV10": -0.34, "rev-vdW-DF2": -0.27, "RPBE-D3": -0.23, "HSE06-D3": -0.32, "ωB97M-V": -0.38}, {"member": "a free monolayer of WS₂", "note": "0.7 per nm²; no bond to the surface; its class is unchecked against measurements", "r²SCAN+rVV10": -0.34, "rev-vdW-DF2": -0.27, "RPBE-D3": -0.24, "HSE06-D3": -0.34, "ωB97M-V": -0.38}, {"member": "a free monolayer of WSe₂", "note": "0.7 per nm²; no bond to the surface; its class is unchecked against measurements", "r²SCAN+rVV10": -0.34, "rev-vdW-DF2": -0.27, "RPBE-D3": -0.26, "HSE06-D3": -0.36, "ωB97M-V": -0.38}], "agreement": {"margin": 0.05, "all methods": {"on_each_member's_sign": {"agree": 5, "disagree": 0}, "on_each_pair's_order": {"agree": 0, "disagree": 0, "too_close_to_tell": 10}}, "rev-vdW-DF2 against r²SCAN+rVV10": {"on_each_member's_sign": {"agree": 5, "disagree": 0}, "on_each_pair's_order": {"agree": 0, "disagree": 0, "too_close_to_tell": 10}, "mean_difference": 0.068, "mean_absolute_difference_as_percent_of_the_mean_size": 20.0, "mean_absolute_difference_in_changes_between_members_as_percent_of_their_mean_size": null}, "RPBE-D3 against r²SCAN+rVV10": {"on_each_member's_sign": {"agree": 5, "disagree": 0}, "on_each_pair's_order": {"agree": 0, "disagree": 0, "too_close_to_tell": 10}, "mean_difference": 0.114, "mean_absolute_difference_as_percent_of_the_mean_size": 33.5, "mean_absolute_difference_in_changes_between_members_as_percent_of_their_mean_size": null}, "HSE06-D3 against r²SCAN+rVV10": {"on_each_member's_sign": {"agree": 4, "disagree": 0}, "on_each_pair's_order": {"agree": 0, "disagree": 0, "too_close_to_tell": 6}, "mean_difference": 0.0225, "mean_absolute_difference_as_percent_of_the_mean_size": 9.6, "mean_absolute_difference_in_changes_between_members_as_percent_of_their_mean_size": null}, "ωB97M-V against r²SCAN+rVV10": {"on_each_member's_sign": {"agree": 4, "disagree": 0}, "on_each_pair's_order": {"agree": 0, "disagree": 0, "too_close_to_tell": 6}, "mean_difference": -0.035, "mean_absolute_difference_as_percent_of_the_mean_size": 10.4, "mean_absolute_difference_in_changes_between_members_as_percent_of_their_mean_size": null}}}]}